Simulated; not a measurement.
{"material": "Pm-3m RuAl(100) on Pnma Sb₂Se₃(100)", "family": "metals on semiconductors and insulators", "design": {"substrate": "Sb2Se3", "film": "RuAl", "fit": 1}, "method": "One abrupt interface between two stoichiometric slabs in vacuum, at 0 K, with the film strained to the substrate. Indices are on the axes of each space group's standard setting. Each crystal was relaxed beforehand in r²SCAN+rVV10 in VASP. The learned potential PET-MAD ranked its faces and endings, and with D3 chose the arrangement, and but for magnetic metals and some other magnets set the film's thinning and inner displacements and each slab's far face, which DFT holds as they are. r²SCAN+rVV10 in our DFT code (PAW, 480 eV, dipole correction) relaxed up to 6 Å on each side of the interface, and the same atoms of each slab alone, for up to three pairs of endings. The values are those of the pair with the highest work of separation less the cost of its two cuts, which is the potential's less what the bare slabs gain in DFT. Band edges are those of the unstrained bulk crystals in HSE06, plus any spin–orbit shift from r²SCAN in VASP, lined up by the atoms' potentials in each slab's middle, and followed to the interface along any field there.", "check_against_measurements": {"summary": "The barriers were compared with published measurements on 249 pairs, whatever face was measured and with a pair's two barriers related by its measured gap, and were 0.45 eV off for electrons and 0.53 for holes (root mean square), with the largest misses on wide gaps. Their differences between two substrates under one metal beat predicting none, though for electrons only narrowly without the gaps of over 5 eV, but those between two metals on one substrate didn't: they were 0.44 eV off against 0.38, though 70% of those measured at 0.2 eV or more had the right sign. The works were compared with those of 62 pairs, mostly from liquid drops on ceramics or glass and then raised by 28% (the median by which the solid metals' calculated surface energies exceed their liquids' measured surface tensions), and were 0.76 J/m² too high on average, most of all on nitrides, SiC and diamond, and their differences were worse than predicting none (1.04 against 0.54 J/m²). The dipole is unchecked. Where two metals' barriers were calculated to differ by 0.65 eV or more, the measured difference was typically a third of that, so a ranking of metals is the calculation's, and may not hold in real contacts. The 25 electron barriers that were calculated at 0.6 eV or less, with 1.5 eV or more for holes, were 0.5 eV too low on average. About a fifth of the library was added after this comparison: most of its magnets, ordered alloys and semimetals, every crystal of over 24 atoms, and those with Pr, Nd or a noble gas. Eleven electron barriers with those metals, seven of them Cr's, were then 0.77 eV off, or 0.43 without Cr on BN, which was 2.2 eV too low. Three more were stopped unfinished.", "properties": {"electron barrier": {"bar": "missed, with an error in a change of substrate of 0.63 eV, against a bar of 0.40 and 1.31 for predicting no change", "least_change_taken_as_resolved": "0.65 eV"}, "hole barrier": {"bar": "missed, with an error in a change of substrate of 0.80 eV, against a bar of 0.40 and 1.71 for predicting no change", "least_change_taken_as_resolved": "0.8 eV"}}, "failed": {"a barrier's change between two metals on one substrate": "an error of 0.44 eV, against a bar of 0.40 and 0.38 for predicting no change", "work of separation": "an error in a change of 1.04 J/m², against a bar of 0.45 and 0.54 for predicting no change"}}, "known_limit": "Against measurements of liquid metals on crystals with a gap, this method's works of separation did worse than predicting no change. They are those of ideal, clean faces, and can be many times the measured ones, above all on diamond, SiC and nitrides.", "warnings": ["Nothing tests how far the two crystals would react in time, or whether this interface could be grown. Other faces, endings or oxygen contents can give very different values."], "caution": "Some of these results are doubtful; see the notes after them.", "substrate": {"formula": "Sb2Se3", "space_group": "Pnma", "lattice_lengths_A": [11.993, 3.991, 11.636], "face": "(100)", "cells_in_the_ending": 1, "outer_planes_before_relaxing": "Se, SbSe at 0.9 Å, SbSe at 2.0 Å, SbSe at 3.0 Å", "on_the_relaxed_bare_face": "each element's outermost atom lies at a depth of 0.0 Å for Se and 0.9 Å for Sb", "hse06_gap_eV": 1.34, "r2scan_rvv10_gap_without_spin_orbit_coupling_eV": 1.12, "spin_orbit_coupling_included": true, "bare_ionisation_energy_eV": 5.48, "bare_electron_affinity_eV": 4.13}, "film": {"formula": "RuAl", "space_group": "Pm-3m", "lattice_lengths_A": [2.979, 2.979, 2.979], "face": "(100)", "cells_in_the_ending": 1, "outer_planes_before_relaxing": "Ru, Al at 1.5 Å, Ru at 3.0 Å", "on_the_relaxed_bare_face": "each element's outermost atom lies at a depth of 0.0 Å for Ru and 1.5 Å for Al", "note": "The lattice lengths are the unstrained crystal's, and the bare levels the strained film's.", "bare_work_function_eV": 4.63}, "fit": "16 cells of RuAl(100) on 3 of Sb₂Se₃(100), with [001] along [001], in 139.3 Å² and 248 atoms; the film is strained by +0.5% and −2.3% in the plane and +1.1% along its normal", "values": {"electron_barrier_eV": 0.36, "hole_barrier_eV": 0.98, "work_of_separation_J_per_m2": 3.46, "shortest_distance_across_A": 2.38, "interface_dipole_eV": 0.14}, "standard_errors": {}, "definitions": {"electron_barrier_eV": "The substrate's conduction edge less the Fermi level.", "hole_barrier_eV": "The Fermi level less the substrate's valence edge.", "work_of_separation_J_per_m2": "The energy to part the interface into two relaxed slabs, with the film still strained.", "shortest_distance_across_A": "The shortest distance between an atom of the substrate and one of the film.", "interface_dipole_eV": "How far joining raises the film's levels against the substrate's, from where a common vacuum level puts them."}, "search": ["the learned potential PET-MAD, with D3's dispersion, relaxed 32 placings of 2 pairs of endings, and has a work of separation of 3.50 J/m² for this one", "Sb₂Se₃ ends, before relaxing and in one cell of its face, in Se, SbSe at 0.9 Å, SbSe at 2.0 Å, SbSe at 3.0 Å", "RuAl ends, before relaxing and in one cell of its face, in Ru, Al at 1.5 Å, Ru at 3.0 Å"], "other_endings": [], "bonding": "shortest distance across 2.38 Å (Ru–Se, the film's atom first); contacts within 1.17 times their covalent radii and 0.7 Å of both atoms' shortest: Ru–Se 21.5 per nm² at 2.38–2.66 Å, Ru–Sb 11.5 per nm² at 2.52–2.91 Å, Al–Sb 0.7 per nm² at 3.00 Å", "structure": {"cell_A": [[0.0, 11.636, 0.0], [-11.974, 0.0, 0.0], [0.0, 0.0, 50.4]], "symbols": "Se Sb Se Se Sb Sb Se Se Sb Se Se Sb Se Se Sb Sb Se Se Sb Se Se Sb Se Se Sb Sb Se Se Sb Se Se Sb Se Se Sb Sb Se Se Sb Se Se Sb Se Se Sb Sb Se Se Sb Se Se Sb Se Se Sb Sb Se Se Sb Se Se Sb Se Se Sb Sb Se Se Sb Se Se Sb Se Se Sb Sb Se Se Sb Se Se Sb Se Se Sb Sb Se Se Sb Se Se Sb Se Se Sb Sb Se Se Sb Se Se Sb Se Se Sb Sb Se Se Sb Se Se Sb Se Se Sb Sb Se Se Sb Se Al Ru Al Ru Al Ru Al Ru Al Ru Al Ru Al Ru Al Ru Al Ru Al Ru Al Ru Al Ru Al Ru Al Ru Al Ru Al Ru Al Ru Al Ru Al Ru Al Ru Al Ru Al Ru Al Ru Al Ru Al Ru Al Ru Al Ru Al Ru Al Ru Al Ru Al Ru Al Ru Al Ru Al Ru Al Ru Al Ru Al Ru Al Ru Al Ru Al Ru Al Ru Al Ru Al Ru Al Ru Al Ru Al Ru Al Ru Al Ru Al Ru Al Ru Al Ru Al Ru Al Ru Al Ru Al Ru Al Ru Al Ru Al Ru Al Ru Al Ru Al Ru Al Ru Al Ru Al Ru", "substrate_atoms": 120, "positions_from_the_learned_potential_A": [[-6.99, 2.22, 7.64], [-5.0, 0.53, 8.51], [-5.0, 5.28, 8.46], [-6.99, 10.08, 9.64], [-6.99, 4.04, 9.7], [-4.99, 7.88, 10.62], [-4.99, 1.49, 10.89], [-6.99, 6.42, 11.72], [-6.99, 11.21, 11.97], [-4.99, 9.39, 12.79], [-6.99, 3.57, 13.75], [-4.99, 5.38, 14.53], [-4.99, 0.63, 14.74], [-6.99, 7.3, 15.63], [-6.99, 2.0, 15.91], [-4.99, 9.64, 16.63], [-4.99, 4.33, 16.91], [-6.99, 11.0, 17.8], [-6.99, 6.26, 18.01], [-4.99, 8.07, 18.79], [-6.99, 2.25, 19.74], [-4.99, 0.44, 20.52], [-4.99, 5.18, 20.73], [-6.99, 10.15, 21.62], [-6.99, 3.82, 21.9], [-4.99, 7.81, 22.62], [-4.99, 1.49, 22.9], [-6.99, 6.45, 23.79], [-6.99, 11.2, 24.01], [-4.99, 9.39, 24.78], [-7.03, 3.34, 26.32], [-4.96, 5.0, 25.99], [-4.77, 0.17, 27.27], [-7.15, 6.31, 28.22], [-6.76, 1.62, 28.27], [-4.28, 9.37, 28.01], [-4.97, 3.15, 30.43], [-6.56, 0.16, 31.1], [-6.54, 6.11, 30.93], [-3.72, 8.94, 30.96], [-3.0, 2.22, 7.64], [-1.01, 0.53, 8.51], [-1.0, 5.28, 8.46], [-2.99, 10.08, 9.64], [-3.0, 4.04, 9.7], [-1.0, 7.88, 10.62], [-1.0, 1.49, 10.89], [-3.0, 6.42, 11.72], [-3.0, 11.21, 11.97], [-1.0, 9.39, 12.79], [-2.99, 3.57, 13.75], [-1.0, 5.38, 14.53], [-1.0, 0.63, 14.74], [-2.99, 7.3, 15.63], [-2.99, 2.0, 15.91], [-1.0, 9.64, 16.63], [-1.0, 4.33, 16.91], [-2.99, 11.0, 17.8], [-2.99, 6.26, 18.01], [-1.0, 8.07, 18.79], [-2.99, 2.25, 19.74], [-1.0, 0.44, 20.52], [-1.0, 5.18, 20.73], [-2.99, 10.15, 21.62], [-2.99, 3.82, 21.9], [-1.0, 7.81, 22.62], [-1.0, 1.49, 22.9], [-2.99, 6.45, 23.79], [-2.99, 11.2, 24.01], [-1.0, 9.39, 24.78], [-3.36, 2.97, 25.53], [-1.12, 5.03, 26.52], [-0.67, 0.87, 26.95], [-3.47, 5.87, 27.97], [-2.2, 2.8, 27.94], [-0.56, 0.23, 30.68], [-0.53, 3.29, 31.07], [-3.49, 0.39, 31.03], [-3.24, 5.86, 30.92], [-0.39, 8.75, 31.0], [-10.98, 2.22, 7.64], [-8.99, 0.53, 8.51], [-8.99, 5.28, 8.46], [-10.98, 10.08, 9.64], [-10.98, 4.04, 9.7], [-8.99, 7.88, 10.62], [-8.98, 1.49, 10.89], [-10.98, 6.42, 11.72], [-10.98, 11.21, 11.97], [-8.98, 9.39, 12.79], [-10.98, 3.57, 13.75], [-8.98, 5.38, 14.53], [-8.98, 0.63, 14.74], [-10.98, 7.3, 15.63], [-10.98, 2.0, 15.91], [-8.98, 9.64, 16.63], [-8.98, 4.33, 16.91], [-10.98, 11.0, 17.8], [-10.98, 6.26, 18.01], [-8.98, 8.07, 18.79], [-10.98, 2.25, 19.74], [-8.98, 0.44, 20.52], [-8.98, 5.18, 20.73], [-10.98, 10.15, 21.62], [-10.98, 3.82, 21.9], [-8.98, 7.81, 22.62], [-8.98, 1.49, 22.9], [-10.98, 6.45, 23.79], [-10.98, 11.2, 24.01], [-8.98, 9.39, 24.78], [-10.66, 3.51, 25.59], [-9.51, 5.86, 26.25], [-8.91, 0.36, 27.25], [-11.29, 6.35, 27.98], [-10.64, 2.19, 27.88], [-7.1, 8.89, 28.16], [-8.3, 3.14, 30.49], [-9.63, 0.22, 31.1], [-9.81, 6.04, 30.94], [-8.49, 8.97, 30.48], [-9.55, 8.95, 42.76], [-11.05, 7.49, 41.47], [-9.55, 8.95, 39.91], [-11.05, 7.49, 38.45], [-9.54, 8.95, 36.95], [-11.04, 7.48, 35.5], [-9.58, 8.94, 34.0], [-11.11, 7.52, 32.59], [-9.55, 0.22, 42.76], [-11.05, 10.4, 41.47], [-9.55, 0.22, 39.91], [-11.05, 10.4, 38.45], [-9.53, 0.22, 36.96], [-11.05, 10.42, 35.46], [-9.54, 0.22, 34.01], [-11.11, 10.4, 32.41], [-9.55, 3.13, 42.76], [-11.05, 1.68, 41.47], [-9.55, 3.13, 39.91], [-11.05, 1.68, 38.45], [-9.54, 3.13, 36.96], [-11.03, 1.66, 35.47], [-9.56, 3.14, 34.0], [-11.07, 1.69, 32.4], [-9.55, 6.04, 42.76], [-11.05, 4.58, 41.47], [-9.55, 6.04, 39.91], [-11.05, 4.59, 38.45], [-9.53, 6.04, 36.97], [-11.03, 4.6, 35.5], [-9.49, 6.04, 34.0], [-11.09, 4.54, 32.58], [-6.56, 8.95, 42.76], [-8.05, 7.49, 41.47], [-6.56, 8.95, 39.91], [-8.06, 7.49, 38.45], [-6.55, 8.95, 36.95], [-8.04, 7.5, 35.44], [-6.53, 8.94, 33.95], [-8.08, 7.55, 32.4], [-6.56, 0.22, 42.76], [-8.05, 10.4, 41.47], [-6.56, 0.22, 39.91], [-8.06, 10.4, 38.45], [-6.56, 0.22, 36.95], [-8.05, 10.39, 35.43], [-6.56, 0.23, 34.03], [-8.07, 10.41, 32.38], [-6.56, 3.13, 42.76], [-8.05, 1.68, 41.47], [-6.56, 3.13, 39.91], [-8.06, 1.68, 38.45], [-6.55, 3.13, 36.95], [-8.05, 1.68, 35.44], [-6.56, 3.14, 33.97], [-8.08, 1.65, 32.36], [-6.56, 6.04, 42.76], [-8.05, 4.58, 41.47], [-6.56, 6.04, 39.91], [-8.06, 4.59, 38.45], [-6.56, 6.04, 36.95], [-8.04, 4.59, 35.44], [-6.55, 6.03, 33.97], [-8.06, 4.55, 32.39], [-3.56, 8.95, 42.76], [-5.06, 7.49, 41.47], [-3.56, 8.95, 39.91], [-5.06, 7.49, 38.45], [-3.57, 8.95, 36.95], [-5.07, 7.49, 35.45], [-3.54, 8.94, 34.04], [-4.96, 7.49, 32.43], [-3.56, 0.22, 42.76], [-5.06, 10.4, 41.47], [-3.56, 0.22, 39.91], [-5.06, 10.4, 38.45], [-3.58, 0.22, 36.96], [-5.06, 10.4, 35.44], [-3.56, 0.23, 33.99], [-4.99, 10.45, 32.4], [-3.56, 3.13, 42.76], [-5.06, 1.68, 41.47], [-3.56, 3.13, 39.91], [-5.06, 1.68, 38.45], [-3.57, 3.13, 36.95], [-5.06, 1.68, 35.43], [-3.54, 3.13, 33.99], [-5.06, 1.68, 32.35], [-3.56, 6.04, 42.76], [-5.06, 4.58, 41.47], [-3.56, 6.04, 39.91], [-5.06, 4.59, 38.45], [-3.58, 6.04, 36.96], [-5.06, 4.59, 35.44], [-3.58, 6.04, 34.0], [-5.03, 4.53, 32.36], [-0.57, 8.95, 42.76], [-2.07, 7.49, 41.47], [-0.57, 8.95, 39.91], [-2.07, 7.49, 38.45], [-0.57, 8.96, 36.96], [-2.07, 7.48, 35.48], [-0.6, 8.97, 34.09], [-2.05, 7.6, 32.43], [-0.57, 0.22, 42.76], [-2.07, 10.4, 41.47], [-0.57, 0.22, 39.91], [-2.07, 10.4, 38.45], [-0.57, 0.22, 36.96], [-2.07, 10.42, 35.44], [-0.56, 0.24, 33.92], [-2.1, 10.38, 32.27], [-0.57, 3.13, 42.76], [-2.07, 1.68, 41.47], [-0.57, 3.13, 39.91], [-2.07, 1.68, 38.45], [-0.57, 3.13, 36.97], [-2.07, 1.66, 35.46], [-0.55, 3.11, 34.14], [-2.01, 1.69, 32.39], [-0.57, 6.04, 42.76], [-2.07, 4.58, 41.47], [-0.57, 6.04, 39.91], [-2.07, 4.59, 38.45], [-0.57, 6.04, 36.97], [-2.07, 4.6, 35.5], [-0.57, 6.04, 33.99], [-1.97, 4.52, 32.6]], "relaxed_positions_A": [[-6.99, 2.22, 7.64], [-5.0, 0.53, 8.51], [-5.0, 5.28, 8.46], [-6.99, 10.08, 9.64], [-6.99, 4.04, 9.7], [-4.99, 7.88, 10.62], [-4.99, 1.49, 10.89], [-6.99, 6.42, 11.72], [-6.99, 11.21, 11.97], [-4.99, 9.39, 12.79], [-6.99, 3.57, 13.75], [-4.99, 5.38, 14.53], [-4.99, 0.63, 14.74], [-6.99, 7.3, 15.63], [-6.99, 2.0, 15.91], [-4.99, 9.64, 16.63], [-4.99, 4.33, 16.91], [-6.99, 11.0, 17.8], [-6.99, 6.26, 18.01], [-4.99, 8.07, 18.79], [-6.99, 2.25, 19.74], [-4.99, 0.44, 20.52], [-4.99, 5.18, 20.73], [-6.99, 10.15, 21.62], [-6.99, 3.82, 21.9], [-4.99, 7.81, 22.62], [-4.99, 1.49, 22.9], [-6.99, 6.45, 23.79], [-6.99, 11.2, 24.01], [-4.99, 9.39, 24.78], [-6.83, 3.0, 26.05], [-4.81, 4.58, 25.56], [-4.54, -0.12, 27.34], [-7.38, 6.14, 28.23], [-6.58, 1.39, 28.06], [-4.26, 9.02, 28.12], [-5.28, 3.18, 30.49], [-6.53, 0.12, 31.08], [-6.51, 6.22, 30.98], [-3.73, 8.99, 30.98], [-3.0, 2.22, 7.64], [-1.01, 0.53, 8.51], [-1.0, 5.28, 8.46], [-2.99, 10.08, 9.64], [-3.0, 4.04, 9.7], [-1.0, 7.88, 10.62], [-1.0, 1.49, 10.89], [-3.0, 6.42, 11.72], [-3.0, 11.21, 11.97], [-1.0, 9.39, 12.79], [-2.99, 3.57, 13.75], [-1.0, 5.38, 14.53], [-1.0, 0.63, 14.74], [-2.99, 7.3, 15.63], [-2.99, 2.0, 15.91], [-1.0, 9.64, 16.63], [-1.0, 4.33, 16.91], [-2.99, 11.0, 17.8], [-2.99, 6.26, 18.01], [-1.0, 8.07, 18.79], [-2.99, 2.25, 19.74], [-1.0, 0.44, 20.52], [-1.0, 5.18, 20.73], [-2.99, 10.15, 21.62], [-2.99, 3.82, 21.9], [-1.0, 7.81, 22.62], [-1.0, 1.49, 22.9], [-2.99, 6.45, 23.79], [-2.99, 11.2, 24.01], [-1.0, 9.39, 24.78], [-2.98, 2.76, 25.47], [-1.14, 5.06, 26.58], [-0.45, 0.91, 26.96], [-3.69, 5.57, 27.73], [-2.09, 2.75, 27.98], [-0.56, 0.26, 30.69], [-0.54, 3.35, 31.0], [-3.48, 0.47, 31.05], [-3.21, 5.85, 30.88], [-0.39, 8.8, 31.04], [-10.98, 2.22, 7.64], [-8.99, 0.53, 8.51], [-8.99, 5.28, 8.46], [-10.98, 10.08, 9.64], [-10.98, 4.04, 9.7], [-8.99, 7.88, 10.62], [-8.98, 1.49, 10.89], [-10.98, 6.42, 11.72], [-10.98, 11.21, 11.97], [-8.98, 9.39, 12.79], [-10.98, 3.57, 13.75], [-8.98, 5.38, 14.53], [-8.98, 0.63, 14.74], [-10.98, 7.3, 15.63], [-10.98, 2.0, 15.91], [-8.98, 9.64, 16.63], [-8.98, 4.33, 16.91], [-10.98, 11.0, 17.8], [-10.98, 6.26, 18.01], [-8.98, 8.07, 18.79], [-10.98, 2.25, 19.74], [-8.98, 0.44, 20.52], [-8.98, 5.18, 20.73], [-10.98, 10.15, 21.62], [-10.98, 3.82, 21.9], [-8.98, 7.81, 22.62], [-8.98, 1.49, 22.9], [-10.98, 6.45, 23.79], [-10.98, 11.2, 24.01], [-8.98, 9.39, 24.78], [-10.42, 3.72, 25.84], [-9.58, 6.17, 26.47], [-8.79, 0.23, 27.19], [-11.5, 6.59, 28.12], [-10.4, 2.15, 27.96], [-7.14, 8.75, 28.16], [-7.85, 3.18, 30.5], [-9.64, 0.33, 31.1], [-9.86, 6.01, 30.94], [-8.55, 8.98, 30.49], [-9.54, 8.98, 42.81], [-11.04, 7.53, 41.52], [-9.54, 8.98, 39.96], [-11.04, 7.53, 38.5], [-9.54, 8.98, 36.99], [-11.04, 7.52, 35.52], [-9.58, 8.99, 34.01], [-11.09, 7.55, 32.61], [-9.54, 0.26, 42.81], [-11.04, 10.43, 41.52], [-9.54, 0.25, 39.96], [-11.04, 10.44, 38.5], [-9.51, 0.24, 37.01], [-11.04, 10.46, 35.5], [-9.54, 0.26, 34.0], [-11.09, 10.43, 32.43], [-9.54, 3.17, 42.81], [-11.04, 1.71, 41.52], [-9.54, 3.16, 39.96], [-11.04, 1.71, 38.5], [-9.53, 3.16, 37.0], [-11.02, 1.68, 35.52], [-9.54, 3.16, 33.99], [-11.09, 1.76, 32.44], [-9.54, 6.07, 42.81], [-11.04, 4.62, 41.52], [-9.54, 6.07, 39.96], [-11.04, 4.62, 38.5], [-9.51, 6.08, 37.0], [-11.02, 4.64, 35.53], [-9.51, 6.06, 34.02], [-11.12, 4.55, 32.62], [-6.55, 8.98, 42.81], [-8.05, 7.53, 41.52], [-6.55, 8.98, 39.96], [-8.05, 7.53, 38.5], [-6.55, 8.98, 37.0], [-8.03, 7.54, 35.47], [-6.54, 8.97, 33.93], [-8.14, 7.58, 32.41], [-6.55, 0.26, 42.81], [-8.05, 10.43, 41.52], [-6.55, 0.25, 39.96], [-8.05, 10.44, 38.5], [-6.55, 0.25, 36.99], [-8.04, 10.42, 35.46], [-6.56, 0.26, 34.02], [-8.1, 10.46, 32.38], [-6.55, 3.17, 42.81], [-8.05, 1.71, 41.52], [-6.55, 3.16, 39.96], [-8.05, 1.71, 38.5], [-6.55, 3.16, 37.0], [-8.05, 1.71, 35.47], [-6.56, 3.18, 33.99], [-8.02, 1.69, 32.37], [-6.55, 6.07, 42.81], [-8.05, 4.62, 41.52], [-6.55, 6.07, 39.96], [-8.05, 4.62, 38.5], [-6.55, 6.07, 36.99], [-8.04, 4.61, 35.47], [-6.56, 6.07, 33.97], [-8.05, 4.6, 32.4], [-3.56, 8.98, 42.81], [-5.05, 7.53, 41.52], [-3.56, 8.98, 39.96], [-5.05, 7.53, 38.5], [-3.56, 8.98, 37.0], [-5.06, 7.53, 35.48], [-3.51, 8.98, 34.06], [-4.94, 7.55, 32.48], [-3.56, 0.26, 42.81], [-5.05, 10.43, 41.52], [-3.56, 0.25, 39.96], [-5.05, 10.44, 38.5], [-3.58, 0.25, 37.01], [-5.06, 10.43, 35.47], [-3.54, 0.27, 34.0], [-4.96, 10.5, 32.44], [-3.56, 3.17, 42.81], [-5.05, 1.71, 41.52], [-3.56, 3.16, 39.96], [-5.05, 1.71, 38.5], [-3.57, 3.16, 37.0], [-5.06, 1.71, 35.46], [-3.55, 3.16, 34.01], [-5.1, 1.71, 32.39], [-3.56, 6.07, 42.81], [-5.05, 4.62, 41.52], [-3.56, 6.07, 39.96], [-5.05, 4.62, 38.5], [-3.58, 6.08, 37.01], [-5.06, 4.62, 35.47], [-3.55, 6.07, 34.0], [-5.04, 4.58, 32.42], [-0.56, 8.98, 42.81], [-2.06, 7.53, 41.52], [-0.56, 8.98, 39.96], [-2.06, 7.53, 38.5], [-0.56, 8.98, 37.0], [-2.07, 7.51, 35.51], [-0.6, 9.01, 34.1], [-2.06, 7.62, 32.42], [-0.56, 0.26, 42.81], [-2.06, 10.43, 41.52], [-0.56, 0.25, 39.96], [-2.06, 10.44, 38.5], [-0.56, 0.26, 37.02], [-2.06, 10.47, 35.5], [-0.56, 0.26, 33.94], [-2.09, 10.42, 32.3], [-0.56, 3.17, 42.81], [-2.06, 1.71, 41.52], [-0.56, 3.16, 39.96], [-2.06, 1.71, 38.5], [-0.56, 3.16, 37.01], [-2.07, 1.68, 35.51], [-0.55, 3.13, 34.21], [-1.99, 1.77, 32.44], [-0.56, 6.07, 42.81], [-2.06, 4.62, 41.52], [-0.56, 6.07, 39.96], [-2.06, 4.62, 38.5], [-0.56, 6.07, 37.01], [-2.08, 4.63, 35.53], [-0.59, 6.08, 34.0], [-1.97, 4.52, 32.62]], "largest_force_eV_per_A": 0.051}, "notes_on_the_results": {"warnings": ["The joined cell has rearranged, moving an atom of Sb in Sb₂Se₃ by 3.1 Å, and another search could end elsewhere.", "The crystals have begun to react or mix, and the values include that. These atoms have lost at least half of their shortest bonds to their own crystal, and are bonded to the other: 5 Se of Sb₂Se₃ (from Sb to Ru) and 2 Sb of Sb₂Se₃ (from Se to Ru)."]}, "run_times": ["structure search with the learned potential PET-MAD and D3 (248 atoms): 958 s on 16 vCPUs (AMD EPYC).", "r²SCAN+rVV10 potentials and edges of a bulk crystal in our DFT code (20 atoms): 27 s on 16 vCPUs (AMD EPYC).", "HSE06 band edges of a bulk crystal in our DFT code (20 atoms): 43 s on 16 vCPUs (AMD EPYC).", "r²SCAN+rVV10 relaxation of a slab in our DFT code, 3 runs (120 to 248 atoms): 219 to 1,816 s each on 16 vCPUs (AMD EPYC).", "r²SCAN+rVV10 single point of a slab in our DFT code (248 atoms): 754 s on 60 vCPUs (AMD EPYC).", "r²SCAN+rVV10 single point of a slab in our DFT code, 2 runs (120 to 128 atoms): 302 to 382 s each on 16 vCPUs (AMD EPYC)."]}